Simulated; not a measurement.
{"material": "Pm-3m CsPbCl₃(110) on Pnma Na₂S₅(110)", "family": "junctions of semiconductors and insulators", "design": {"substrate": "Na2S5", "film": "CsPbCl3", "fit": 1}, "method": "One abrupt interface between two stoichiometric slabs in vacuum, at 0 K, with the film strained to the substrate. Indices are on the axes of each space group's standard setting. Each crystal was relaxed beforehand in r²SCAN+rVV10 in VASP. The learned potential PET-MAD ranked its faces and endings, and with D3 chose the arrangement, and but for magnetic metals and some other magnets set the film's thinning and inner displacements and each slab's far face, which DFT holds as they are. r²SCAN+rVV10 in our DFT code (PAW, 480 eV, dipole correction) relaxed up to 6 Å on each side of the interface, and the same atoms of each slab alone, for up to three pairs of endings. The values are those of the pair with the highest work of separation less the cost of its two cuts, which is the potential's less what the bare slabs gain in DFT. Band edges are those of the unstrained bulk crystals in HSE06, plus any spin–orbit shift, lined up by the atoms' potentials in each slab's middle, and followed to the interface along any field there. The spin–orbit shifts of CsPbCl₃ are HSE06's own, on that build. They're how far the whole zone's edges move, against the mean potential, when the coupling is turned on.", "check_against_measurements": {"summary": "The valence offsets were compared with published measurements on 103 pairs, whatever face was measured, and the conduction offsets on 40, many of them derived from measured gaps. They were 0.91 and 0.93 eV off (root mean square). Half of the valence offsets were within 0.38 eV, but 19 missed by over 1 eV, and the worst by 3.9 eV. Sorted afterwards, those with a face that is said to be made neutral by a partly filled plane, or with a warning of a field, did no better than predicting no change, and those with a gap of over 6 eV were about 1.2 eV off. The work and the dipole are unchecked. About a fifth of the library was added after this comparison: most of its magnets, ordered alloys and semimetals, every crystal of over 24 atoms, and those with Pr, Nd or a noble gas.", "properties": {"valence offset": {"bar": "missed, with a mean error in a change of 0.92 eV, against a bar of 0.35 and 1.76 for predicting no change", "least_change_taken_as_resolved": "0.95 eV"}, "conduction offset": {"bar": "missed, with a mean error in a change of 0.70 eV, against a bar of 0.35 and 1.42 for predicting no change", "least_change_taken_as_resolved": "0.95 eV"}}}, "warnings": ["Only those faces of Na₂S₅ that have small cells were tried, so it may have one of lower energy.", "Nothing tests how far the two crystals would react in time, or whether this interface could be grown. Other faces, endings or oxygen contents can give very different values."], "caution": "Some of these results are doubtful; see the notes after them.", "substrate": {"formula": "Na2S5", "space_group": "Pnma", "lattice_lengths_A": [7.573, 14.385, 5.74], "face": "(110)", "cells_in_the_ending": 1, "outer_planes_before_relaxing": "NaS, S at 0.9 Å, S₃ at 1.5 Å, Na₂ at 2.2 Å (the cut goes through a plane of NaS₂, and leaves it partly filled, with NaS)", "on_the_relaxed_bare_face": "each element's outermost atom lies at a depth of 0.0 Å for S and 0.3 Å for Na", "hse06_gap_eV": 2.77, "r2scan_rvv10_gap_without_spin_orbit_coupling_eV": 1.96, "spin_orbit_coupling_included": false, "bare_ionisation_energy_eV": 5.09, "bare_electron_affinity_eV": 2.32}, "film": {"formula": "CsPbCl3", "space_group": "Pm-3m", "lattice_lengths_A": [5.625, 5.625, 5.625], "face": "(110)", "cells_in_the_ending": 1, "outer_planes_before_relaxing": "Cl, CsPbCl at 2.0 Å (the cut goes through a plane of Cl₂, and leaves it partly filled, with Cl)", "on_the_relaxed_bare_face": "each element's outermost atom lies at a depth of 0.0 Å for Cl, 1.1 Å for Pb and 1.5 Å for Cs", "note": "The lattice lengths are the unstrained crystal's, and the bare levels the strained film's.", "hse06_gap_eV": 1.34, "r2scan_rvv10_gap_without_spin_orbit_coupling_eV": 2.31, "spin_orbit_coupling_included": true, "bare_ionisation_energy_eV": 5.37, "bare_electron_affinity_eV": 4.03}, "fit": "2 cells of CsPbCl₃(110) on 1 of Na₂S₅(110), with [001] along [001], in 93.3 Å² and 134 atoms; the film is strained by +2.2% and +2.0% in the plane and −2.0% along its normal", "values": {"valence_offset_eV": 0.35, "conduction_offset_eV": -1.08, "work_of_separation_J_per_m2": 0.42, "shortest_distance_across_A": 2.62, "interface_dipole_eV": 0.63, "alignment": "straddling (type I), with the lower conduction edge in CsPbCl₃ and the higher valence edge in CsPbCl₃"}, "standard_errors": {}, "definitions": {"valence_offset_eV": "The film's valence edge less the substrate's.", "conduction_offset_eV": "The film's conduction edge less the substrate's.", "work_of_separation_J_per_m2": "The energy to part the interface into two relaxed slabs, with the film still strained.", "shortest_distance_across_A": "The shortest distance between an atom of the substrate and one of the film.", "interface_dipole_eV": "How far joining raises the film's levels against the substrate's, from where a common vacuum level puts them."}, "search": ["the learned potential PET-MAD, with D3's dispersion, relaxed 32 placings, and has a work of separation of 0.41 J/m² for this one", "Na₂S₅ ends, before relaxing and in one cell of its face, in NaS, S at 0.9 Å, S₃ at 1.5 Å, Na₂ at 2.2 Å (the cut goes through a plane of NaS₂, and leaves it partly filled, with NaS)", "CsPbCl₃ ends, before relaxing and in one cell of its face, in Cl, CsPbCl at 2.0 Å (the cut goes through a plane of Cl₂, and leaves it partly filled, with Cl)"], "other_endings": [], "bonding": "shortest distance across 2.62 Å (Cl–Na, the film's atom first); contacts within 1.17 times their covalent radii and 0.7 Å of both atoms' shortest: Cl–Na 4.3 per nm² at 2.62–2.85 Å, Pb–S 1.1 per nm² at 2.90 Å, Cs–S 2.1 per nm² at 3.71–3.86 Å", "structure": {"cell_A": [[5.74, 0.0, 0.0], [0.0, 16.257, 0.0], [0.0, 0.0, 53.76]], "symbols": "S Na S S S S Na Na S S S S S Na Na S S S S S Na Na S S S S S Na Na S S S S S Na Na S S S S S Na Na S S S S S Na Na S S S S S Na Na S S S S S Na Na S S S S S Na Na S S S S S Na Na S S S S Na S Cl Cs Pb Cl Cl Cl Cs Pb Cl Cl Cl Cs Pb Cl Cl Cl Cs Pb Cl Cl Cl Cs Pb Cl Cl Cl Cs Pb Cl Cl Cl Cs Pb Cl Cl Cl Cs Pb Cl Cl Cl Cs Pb Cl Cl Cl Cs Pb Cl Cl", "substrate_atoms": 84, "positions_from_the_learned_potential_A": [[4.97, 3.69, 7.21], [1.48, 5.38, 7.53], [0.86, 2.81, 8.12], [4.07, 5.0, 8.56], [4.86, 10.51, 8.67], [5.03, 6.87, 8.56], [2.9, 8.74, 9.56], [0.05, 0.57, 9.56], [0.68, 10.55, 9.97], [0.86, 6.74, 9.91], [1.56, 12.45, 9.98], [3.55, 2.2, 10.54], [4.77, 14.57, 10.67], [1.22, 3.99, 10.72], [4.08, 11.83, 11.25], [1.98, 1.23, 11.45], [0.67, 13.62, 11.45], [4.47, 3.37, 12.0], [3.87, 9.1, 12.1], [3.52, 5.22, 12.1], [0.02, 7.06, 12.7], [2.88, 15.13, 12.73], [2.23, 8.9, 13.32], [1.92, 5.04, 13.38], [1.3, 10.74, 13.43], [5.1, 0.48, 13.87], [3.82, 12.84, 14.01], [1.69, 2.29, 14.03], [4.56, 10.05, 14.73], [0.95, 15.77, 14.75], [2.23, 11.87, 14.89], [4.16, 1.61, 15.34], [4.79, 7.31, 15.38], [5.1, 3.45, 15.44], [2.87, 5.29, 16.06], [0.0, 13.42, 16.06], [0.64, 7.13, 16.67], [0.95, 3.28, 16.74], [1.57, 8.98, 16.78], [3.51, 14.97, 17.22], [4.79, 11.08, 17.36], [1.18, 0.53, 17.38], [4.05, 8.29, 18.08], [1.92, 14.0, 18.1], [0.64, 10.11, 18.24], [4.44, 16.1, 18.69], [3.82, 5.54, 18.73], [3.51, 1.69, 18.79], [0.0, 3.53, 19.41], [2.87, 11.66, 19.41], [2.23, 5.37, 20.02], [1.92, 1.51, 20.09], [1.3, 7.21, 20.13], [5.1, 13.21, 20.58], [3.82, 9.31, 20.71], [1.69, 15.02, 20.73], [4.56, 6.53, 21.43], [0.95, 12.24, 21.45], [2.23, 8.34, 21.59], [4.16, 14.34, 22.04], [4.79, 3.78, 22.08], [5.11, 16.18, 22.19], [2.85, 1.78, 22.72], [0.03, 9.91, 22.78], [0.67, 3.64, 23.34], [0.98, 15.99, 23.47], [1.58, 5.51, 23.45], [3.56, 11.42, 24.07], [4.8, 7.59, 24.05], [1.29, 13.23, 24.1], [4.09, 4.86, 24.68], [1.89, 10.56, 24.91], [0.7, 6.7, 24.92], [4.56, 12.55, 25.51], [3.62, 2.19, 25.37], [3.61, 14.41, 25.64], [5.63, 0.21, 25.99], [3.12, 8.46, 26.14], [2.04, 1.98, 26.67], [2.31, 14.38, 27.22], [0.97, 3.78, 26.68], [3.44, 5.87, 27.26], [4.25, 3.36, 28.11], [1.74, 5.03, 28.11], [4.56, 9.5, 46.55], [1.7, 2.6, 45.02], [4.57, 7.08, 45.44], [1.7, 7.04, 45.07], [4.56, 4.5, 43.64], [4.57, 8.29, 43.06], [1.7, 6.73, 41.47], [4.57, 2.67, 41.47], [1.7, 2.67, 41.47], [4.57, 8.76, 39.52], [4.57, 4.7, 39.52], [1.7, 2.67, 37.57], [4.57, 6.73, 37.57], [1.7, 6.73, 37.57], [4.57, 4.7, 35.62], [4.57, 8.76, 35.62], [1.7, 6.73, 33.68], [4.57, 2.67, 33.68], [1.7, 2.67, 33.68], [4.74, 8.37, 32.21], [4.59, 4.05, 30.92], [1.73, 1.92, 30.37], [4.63, 7.05, 29.69], [1.96, 7.43, 30.27], [4.58, 9.39, 28.26], [4.56, 1.37, 46.55], [1.7, 10.73, 45.02], [4.57, 15.21, 45.44], [1.7, 15.17, 45.07], [4.56, 12.62, 43.64], [4.57, 0.16, 43.06], [1.7, 14.86, 41.47], [4.57, 10.8, 41.47], [1.7, 10.8, 41.47], [4.57, 0.63, 39.52], [4.57, 12.83, 39.52], [1.7, 10.8, 37.57], [4.57, 14.86, 37.57], [1.7, 14.86, 37.57], [4.57, 12.83, 35.62], [4.57, 0.63, 35.62], [1.7, 14.86, 33.68], [4.57, 10.8, 33.68], [1.7, 10.8, 33.68], [4.44, 0.27, 32.05], [4.44, 12.34, 31.3], [1.61, 10.87, 29.86], [4.05, 14.63, 29.45], [1.53, 14.69, 30.36], [4.89, 0.85, 28.51]], "relaxed_positions_A": [[4.97, 3.69, 7.21], [1.48, 5.38, 7.53], [0.86, 2.81, 8.12], [4.07, 5.0, 8.56], [4.86, 10.51, 8.67], [5.03, 6.87, 8.56], [2.9, 8.74, 9.56], [0.05, 0.57, 9.56], [0.68, 10.55, 9.97], [0.86, 6.74, 9.91], [1.56, 12.45, 9.98], [3.55, 2.2, 10.54], [4.77, 14.57, 10.67], [1.22, 3.99, 10.72], [4.08, 11.83, 11.25], [1.98, 1.23, 11.45], [0.67, 13.62, 11.45], [4.47, 3.37, 12.0], [3.87, 9.1, 12.1], [3.52, 5.22, 12.1], [0.02, 7.06, 12.7], [2.88, 15.13, 12.73], [2.23, 8.9, 13.32], [1.92, 5.04, 13.38], [1.3, 10.74, 13.43], [5.1, 0.48, 13.87], [3.82, 12.84, 14.01], [1.69, 2.29, 14.03], [4.56, 10.05, 14.73], [0.95, 15.77, 14.75], [2.23, 11.87, 14.89], [4.16, 1.61, 15.34], [4.79, 7.31, 15.38], [5.1, 3.45, 15.44], [2.87, 5.29, 16.06], [0.0, 13.42, 16.06], [0.64, 7.13, 16.67], [0.95, 3.28, 16.74], [1.57, 8.98, 16.78], [3.51, 14.97, 17.22], [4.79, 11.08, 17.36], [1.18, 0.53, 17.38], [4.05, 8.29, 18.08], [1.92, 14.0, 18.1], [0.64, 10.11, 18.24], [4.44, 16.1, 18.69], [3.82, 5.54, 18.73], [3.51, 1.69, 18.79], [0.0, 3.53, 19.41], [2.87, 11.66, 19.41], [2.23, 5.37, 20.02], [1.92, 1.51, 20.09], [1.3, 7.21, 20.13], [5.1, 13.21, 20.58], [3.82, 9.31, 20.71], [1.69, 15.02, 20.73], [4.56, 6.53, 21.43], [0.95, 12.24, 21.45], [2.23, 8.34, 21.59], [4.16, 14.34, 22.04], [4.79, 3.78, 22.08], [5.12, 16.17, 22.18], [2.85, 1.78, 22.73], [0.02, 9.91, 22.78], [0.66, 3.63, 23.37], [0.98, 15.97, 23.47], [1.58, 5.5, 23.46], [3.56, 11.41, 24.09], [4.78, 7.57, 24.04], [1.26, 13.22, 24.14], [4.06, 4.84, 24.71], [1.88, 10.54, 24.91], [0.68, 6.66, 24.92], [4.53, 12.54, 25.53], [3.62, 2.16, 25.38], [3.58, 14.41, 25.62], [5.65, 0.16, 26.02], [3.12, 8.44, 26.16], [2.06, 1.95, 26.71], [2.33, 14.43, 27.24], [0.98, 3.73, 26.71], [3.44, 5.85, 27.27], [4.28, 3.37, 28.17], [1.76, 4.99, 28.14], [4.54, 9.49, 46.55], [1.68, 2.59, 45.01], [4.55, 7.07, 45.44], [1.68, 7.03, 45.07], [4.54, 4.48, 43.63], [4.55, 8.28, 43.06], [1.68, 6.72, 41.47], [4.55, 2.66, 41.47], [1.68, 2.66, 41.47], [4.55, 8.75, 39.52], [4.55, 4.69, 39.52], [1.68, 2.66, 37.57], [4.55, 6.72, 37.57], [1.68, 6.72, 37.57], [4.55, 4.69, 35.62], [4.55, 8.75, 35.62], [1.68, 6.72, 33.67], [4.55, 2.66, 33.67], [1.68, 2.66, 33.67], [4.73, 8.36, 32.18], [4.59, 4.05, 30.92], [1.72, 1.86, 30.4], [4.66, 7.03, 29.72], [1.96, 7.39, 30.26], [4.62, 9.34, 28.25], [4.54, 1.36, 46.55], [1.68, 10.72, 45.01], [4.55, 15.2, 45.44], [1.68, 15.16, 45.07], [4.54, 12.61, 43.63], [4.55, 0.15, 43.06], [1.68, 14.85, 41.47], [4.55, 10.78, 41.47], [1.68, 10.78, 41.47], [4.55, 0.62, 39.52], [4.55, 12.82, 39.52], [1.68, 10.78, 37.57], [4.55, 14.85, 37.57], [1.68, 14.85, 37.57], [4.55, 12.82, 35.62], [4.55, 0.62, 35.62], [1.68, 14.85, 33.67], [4.55, 10.78, 33.67], [1.68, 10.78, 33.67], [4.42, 0.22, 32.03], [4.44, 12.34, 31.29], [1.62, 10.84, 29.91], [4.09, 14.65, 29.54], [1.5, 14.64, 30.36], [4.9, 0.85, 28.51]], "largest_force_eV_per_A": 0.032}, "notes_on_the_results": {"warnings": ["Na₂S₅'s bare levels, and so the dipole, are those of its partly filled plane, and may be far from a real surface's. So may the line-up, where the crystals hardly bond.", "In the slab of CsPbCl₃, the elements' potentials have shifted from the bulk's by amounts that differ by 0.34 eV, and their mean places its edges.", "CsPbCl₃'s bare levels, and so the dipole, are those of its partly filled plane, and may be far from a real surface's. So may the line-up, where the crystals hardly bond.", "In the joined cell, through much of the slab of CsPbCl₃, some distances between neighbours have changed by about 0.4 Å beyond any strain, so it may no longer have the structure that is named.", "The comparison with measurements had no search of the whole zone, and took every spin–orbit shift from r²SCAN, so it doesn't test how the edges of CsPbCl₃ are found here."]}, "run_times": ["structure search with the learned potential PET-MAD and D3 (134 atoms): 294 s on 16 vCPUs (AMD EPYC).", "r²SCAN+rVV10 potentials and edges of a bulk crystal in our DFT code, 2 runs (5 to 28 atoms): 5 to 12 s each on 16 vCPUs (AMD EPYC).", "HSE06 band edges of a bulk crystal in our DFT code (28 atoms): 9 s on 60 vCPUs (AMD EPYC).", "HSE06 band edges of a bulk crystal in our DFT code (5 atoms): 9 s on 16 vCPUs (AMD EPYC).", "r²SCAN+rVV10 relaxation of a slab in our DFT code, 3 runs (50 to 134 atoms): 64 to 406 s each on 16 vCPUs (AMD EPYC).", "r²SCAN+rVV10 single point of a slab in our DFT code, 3 runs (50 to 134 atoms): 22 to 92 s each on 16 vCPUs (AMD EPYC).", "HSE06 band edges of Na₂S₅, at listed points and over the zone, in our DFT code (28 atoms): 15 s on 16 vCPUs (AMD EPYC).", "HSE06 band edges of CsPbCl₃, at listed points and over the zone, in our DFT code (5 atoms): 10 s on 16 vCPUs (AMD EPYC).", "HSE06 band edges of CsPbCl₃ over the zone, without and with spin–orbit coupling, each started from r²SCAN, in our DFT code (5 atoms): 109 s on 16 vCPUs (Intel Xeon)."]}